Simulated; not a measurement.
{"formula": "AcIrF7", "space_group": "P2_1", "property": "orbital make-up of the electronic states", "method": {"name": "r²SCAN, with Löwdin's projections of the states", "program": "our DFT code", "known_error": "In our tests on 61 crystals, our DFT code and VASP agreed within 0.05 eV on a centre and 1 point on a share nine times in ten, but another choice of orbitals often changes a share by 10 to 60% of itself, and typically moves a centre by 0.1 eV, or by 0.3 for an early metal's d and 0.7 for a metal's p."}, "notes": ["Our DFT code projects the states on free atoms' orbitals, made orthogonal by Löwdin's method, and our own script averages over energy, so counts and shares are approximate.", "A shell's centre is the mean energy of the middle 80% of its filled states, over all its element's atoms, and its marks are the means around their 10% and 90% points. Its count includes its share of the bonds, so a formally empty shell has one too.", "What a shell has below the lowest energy that is counted, as in the 2s bands of N, O and F, is left out, so its count can be short.", "Energies are from the valence-band top, and states are counted down to −12 eV. A shell may have gaps between its marks, so its centre is a mean and needn't be a level. Weight in a distant band can pull a mark far out, and the centre too.", "The shares of the highest filled and the lowest empty state are means over any states that are degenerate with them. Those within 0.3 eV can differ, since a flatter band nearby can outweigh that state.", "The rest of the states lies in shells that aren't named, such as most elements' outer s, or in no orbital, as between the atoms. Most metals' empty p shells aren't projected on, so their neighbours' counts and shares take in part of that weight.", "The d shell of Ac is wide enough to take in part of the neighbours' states, so its weight in the filled states can be too high.", "The f shell of Ac is empty in the free atom, so its count is mixed in from other states, and its weight in the filled states depends much on the projection.", "These states are calculated without spin–orbit coupling, which would split Ir 5d.", "The remaining notes are on the crystal's structure and ground state.", "With spin–orbit coupling a gap in r²SCAN is usually too narrow, so it needn't be nearer the real one than the gap without.", "The magnetic orders were compared without spin–orbit coupling, which is strong on Ir, and can change which is lowest.", "r²SCAN can choose the wrong magnetic order, or give one to a crystal that really has none."], "caution": "The crystal's structure or ground state is in some doubt; see the notes after the results.", "structure": {"cell": {"a": 6.526, "b": 5.502, "c": 8.596, "beta": 100.7}, "sites": [["Ac", "2a", 0.1704, 0, 0.1872], ["Ir", "2a", 0.3009, 0.0092, 0.7188], ["F", "2a", 0.0428, 0.8188, 0.715], ["F", "2a", 0.0809, 0.6266, 0.0405], ["F", "2a", 0.1319, 0.2972, 0.7082], ["F", "2a", 0.2515, 0.9917, 0.4925], ["F", "2a", 0.3546, 0.0338, 0.9469], ["F", "2a", 0.4444, 0.6992, 0.2841], ["F", "2a", 0.5242, 0.225, 0.2649]], "relaxed_in": "r²SCAN", "starting_structure": "a guess, made by putting other elements into another crystal's structure, and relaxing or resizing it with learned potentials"}, "values": {"filled_shells": {"Ac 6d": {"electrons_per_atom": 0.8, "centre_eV": -4.66, "lower_mark_eV": -6.9, "upper_mark_eV": -2.6}, "Ac 5f": {"electrons_per_atom": 0.4, "centre_eV": -4.1, "lower_mark_eV": -6.2, "upper_mark_eV": -2.4}, "Ir 5d": {"electrons_per_atom": 6.4, "centre_eV": -3.18, "lower_mark_eV": -7.1, "upper_mark_eV": -0.1}, "F 2p": {"electrons_per_atom": 5.5, "centre_eV": -4.32, "lower_mark_eV": -6.5, "upper_mark_eV": -2.7}}, "shares_within_0.3_eV_of_the_valence_band_top_percent": {"Ir 5d": 67, "F 2p": 31, "Ac 6d": 1, "the rest": 1}, "shares_within_0.3_eV_of_the_conduction_band_bottom_percent": {"Ir 5d": 72, "F 2p": 26, "Ac 6d": 1, "the rest": 1}, "shares_of_the_highest_filled_state_percent": {"Ir 5d": 66, "F 2p": 32, "the rest": 1}, "shares_of_the_lowest_empty_state_percent": {"Ir 5d": 72, "F 2p": 25, "Ac 6d": 1, "the rest": 1}, "other_spins_edge_below_the_valence_band_top_eV": 0.26, "other_spins_edge_above_the_conduction_band_bottom_eV": 2.52, "top_and_bottom_have_opposite_spins": false}, "ground_state": {"method": "r²SCAN", "program": "our DFT code", "energy_above_hull_meV_per_atom": 0, "magnetic_order": "ferromagnetic", "kind_of_order_is_decided_in_this_method": false}, "notes_on_the_results": {"notes": ["The remaining notes are on the crystal's structure and ground state.", "The magnetic order is undecided, since the lowest states are too close to rank with confidence.", "Without a U, the gap in r²SCAN of a compound with moments on an open d shell can be several times too narrow."]}, "run_times": {"this_property": ["Our DFT code, r²SCAN single point with density of states (18 atoms, 120 k-points, 630-point k-mesh for the density of states, spin-polarised): 5.0 min on 16 vCPUs (Intel Xeon)."]}}